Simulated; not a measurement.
{"formula": "La2Pd3Al9", "space_group": "Cmcm", "property": "orbital make-up of the electronic states", "method": {"name": "r²SCAN, with Löwdin's projections of the states", "program": "our DFT code", "known_error": "In our tests on 61 crystals, our DFT code and VASP agreed within 0.05 eV on a centre and 1 point on a share nine times in ten, but another choice of orbitals often changes a share by 10 to 60% of itself, and typically moves a centre by 0.1 eV, or by 0.3 for an early metal's d and 0.7 for a metal's p."}, "notes": ["Our DFT code projects the states on free atoms' orbitals, made orthogonal by Löwdin's method, and our own script averages over energy, so counts and shares are approximate.", "A shell's centre is the mean energy of the middle 80% of its filled states, over all its element's atoms, and its marks are the means around their 10% and 90% points. Its count includes its share of the bonds, so a formally empty shell has one too.", "Energies are from the Fermi level, and states are counted down to −12 eV, or −17 for La 5d and Al 3p. A shell may have gaps between its marks, so its centre is a mean and needn't be a level. Weight in a distant band can pull a mark far out, and the centre too.", "Densities of states are of both spins, and are converged to about 5%, except beside narrow peaks and in dips. Those at the Fermi level are averaged over about 0.1 eV, so beside a steep edge they take in its tail.", "The rest of the states lies in shells that aren't named, such as most elements' outer s, or in no orbital, as between the atoms. Most metals' empty p shells aren't projected on, so their neighbours' counts and shares take in part of that weight.", "The d shell of La is wide enough to take in part of the neighbours' states, so its weight in the filled states and at the Fermi level can be too high.", "The f shell of La is empty in the free atom, so its count is mixed in from other states, and its weight in the filled states and at the Fermi level depends much on the projection."], "values": {"filled_shells": {"La 5d": {"electrons_per_atom": 2.7, "centre_eV": -2.78, "lower_mark_eV": -6.5, "upper_mark_eV": -0.6}, "La 4f": {"electrons_per_atom": 0.1, "centre_eV": -2.38, "lower_mark_eV": -5.5, "upper_mark_eV": -0.4}, "Pd 4d": {"electrons_per_atom": 9.2, "centre_eV": -4.6, "lower_mark_eV": -5.9, "upper_mark_eV": -3.1}, "Al 3p": {"electrons_per_atom": 2.0, "centre_eV": -3.87, "lower_mark_eV": -7.9, "upper_mark_eV": -1.3}}, "states_at_the_fermi_level_per_eV_per_atom": 0.41, "mean_states_per_eV_per_atom_in_ranges_from_the_fermi_level": {"−1.5 to 0 eV": 0.25, "−0.3 to 0 eV": 0.26, "0 to 0.3 eV": 0.47, "0 to 1.5 eV": 0.56}, "shares_at_the_fermi_level_percent": {"La 5d": 34, "Al 3p": 33, "Pd 4d": 15, "La 4f": 3, "the rest": 15}, "states_at_the_fermi_level_per_eV_per_atom_of_its_element": {"La 5d": 0.97, "La 4f": 0.09, "Pd 4d": 0.28, "Al 3p": 0.21}}, "structure": {"cell": {"a": 13.338, "b": 7.798, "c": 9.67}, "sites": [["La", "8g", 0.1622, 0.1685, 0.25], ["Pd", "4a", 0, 0, 0], ["Pd", "8e", 0.3288, 0, 0], ["Al", "4c", 0, 0.8632, 0.25], ["Al", "8f", 0, 0.3354, 0.0455], ["Al", "8g", 0.1007, 0.5582, 0.25], ["Al", "16h", 0.1644, 0.1705, 0.5713]], "relaxed_in": "r²SCAN", "starting_structure": "a guess, made by putting other elements into another crystal's structure, and relaxing or resizing it with learned potentials"}, "ground_state": {"method": "r²SCAN", "program": "our DFT code", "energy_above_hull_meV_per_atom": 21, "magnetic_order": "none"}, "notes_on_the_results": {"notes": ["Within 1.5 eV of the Fermi level the density of states, per eV and atom and averaged over about 0.1 eV, is highest (0.71) at the upper end of that range. Within 1.5 eV of the Fermi level it is lowest (0.070) at −0.35 eV."]}, "run_times": {"this_property": ["Our DFT code, r²SCAN single point with density of states (28 atoms, 144 k-points, 700-point k-mesh for the density of states): 2.2 min on 16 vCPUs (Intel Xeon)."]}}